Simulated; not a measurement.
{"formula": "RhIr3Si4", "space_group": "Pm", "property": "magnetic ground state among collinear orders", "method": {"name": "r²SCAN", "program": "dft", "known_error": "On metals with no moment on V to Ni or in an f shell in our tests, it told rightly whether a magnet has a net moment or is an antiferromagnet in 4 of 7, gave moments to 7 of 18 that have no magnetic order, and made weak magnets' moments several times too large. Its competing phases and elements may have used one too. Put on one zero, their energies agreed within 0.13 meV per atom in nine of ten, but about one magnetic run in fifty ended in another state."}, "notes": ["The moments are spins alone, and a site's is that within a sphere whose radius is about 0.4 of its atom's shortest bond.", "A label such as Ir1 counts that element's sites, in the structure's order.", "The values with spin–orbit coupling rest on a further run, with no atom moved and the spins started along c. All the others leave it out.", "The polarisation is averaged over about 0.1 eV."], "caution": "Some of these results are doubtful; see the notes after them.", "values": {"magnetic_order": "ferrimagnetic", "kind_of_order_is_decided_in_this_method": false, "net_moment_μB_per_formula_unit": 0.11, "magnetisation_T": 0.012, "site_moments_μB": {"Ir1": -0.16, "Ir2": 0.14, "Ir3": 0.15}, "spin_polarisation_at_fermi_level_percent": 11, "with_spin_orbit": {"sizes_of_spin_moments_μB": {"Ir": 0.12}, "net_spin_moment_μB_per_formula_unit": 0.06}, "without_it_on_the_same_k_points": {"sizes_of_spin_moments_μB": {"Ir": 0.14}, "net_spin_moment_μB_per_formula_unit": 0.07}, "list_of_orders": [{"order": "parallel spins on Ir1 with Ir3 opposed (0.2 μB on only half of the Ir)", "energy_meV_per_magnetic_atom": -3.2}, {"order": "no moments", "energy_meV_per_magnetic_atom": 0}]}, "structure": {"cell": {"a": 5.558, "b": 3.175, "c": 6.333, "beta": 89.92}, "sites": [["Rh", "1a", 0, 0, 0], ["Ir", "1a", 0.5006, 0, 0.0891], ["Ir", "1b", -0.0013, 0.5, 0.591], ["Ir", "1b", 0.499, 0.5, 0.4991], ["Si", "1a", 0.1818, 0, 0.3529], ["Si", "1a", 0.6827, 0, 0.7359], ["Si", "1b", 0.3158, 0.5, 0.8549], ["Si", "1b", 0.8178, 0.5, 0.2323]], "relaxed_in": "r²SCAN", "starting_structure": "a guess, made by putting other elements into another crystal's structure, and relaxing or resizing it with learned potentials"}, "ground_state": {"method": "r²SCAN", "program": "dft", "energy_above_hull_meV_per_atom": 0}, "notes_on_the_results": {"notes": ["Another order lies about as low in the rougher runs, and the net moment is small, so the kind of order isn't decided.", "By their coarse meshes of k-points, the list's energies can be several meV off.", "Spins are parallel out to 2.84 Å, and opposed in all of the Ir1–Ir3 pairs at 3.04 Å and in none of the Ir1–Ir1 pairs at 3.18 Å. DFT often gives a metal weak moments that the real one lacks, so this one's may not be real.", "This is the lowest state found from two collinear starts. The list's distances and energies, per Ir, are from rougher runs with fewer k-points, on the structure relaxed from parallel spins. With the two compared states relaxed and with the full k-points, this state lies 5.1 meV per Ir below the state without moments."]}}